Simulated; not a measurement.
{"formula": "Cm3P2S", "space_group": "Immm", "property": "Bader charges", "method": {"name": "r²SCAN, with Bader's analysis of the density", "program": "our DFT code", "known_error": "In our tests on over 100 crystals, our DFT code's and VASP's mean charges of an element differed by 0.01 e in the median, and by about 0.3 e at most, in perchlorates, where our DFT code's match a calculation with all the electrons."}, "notes": ["A Bader charge is not an oxidation state: in a salt it's usually smaller, and in an alloy it also counts how the atoms share the space.", "Our own script averages the atoms' charges, and gives any maximum of the density on a bond between two like atoms of a non-metal or metalloid to those atoms.", "Electrons between the atoms, as in an electride, count as an atom's unless the density has a maximum there.", "The values leave out spin–orbit coupling.", "The remaining notes are on the crystal's structure and ground state.", "Nearly all the compounds of Cm from which the hull is built are copies of like elements' compounds, so a missing competing phase is likelier than usual.", "r²SCAN can choose the wrong magnetic order in a metal."], "values": {"mean_charges_e": {"Cm": 1.6, "P": -1.7, "S": -1.4}, "mean_basin_volumes_Å3": {"Cm": 20.2, "P": 27.7, "S": 25.9}}, "structure": {"cell": {"a": 4.059, "b": 5.739, "c": 12.172}, "sites": [["Cm", "2a", 0, 0, 0], ["Cm", "4i", 0, 0, 0.3295], ["P", "4j", 0.5, 0, 0.166], ["S", "2d", 0.5, 0, 0.5]], "relaxed_in": "r²SCAN", "starting_structure": "a guess, made by putting other elements into another crystal's structure, with its cell estimated from like compounds, by learned potentials and a fit to DFT's volumes"}, "ground_state": {"method": "r²SCAN", "program": "our DFT code", "energy_above_hull_meV_per_atom": 0, "magnetic_order": "antiferromagnetic"}, "notes_on_the_results": {"notes": ["The remaining notes are on the crystal's structure and ground state.", "An estimate puts this formula's other structure higher. It rests on a stored DFT result in our DFT code's r²SCAN+rVV10, shifted by a fit to the scale of our DFT code's r²SCAN. Only the shift depends on a structure that a learned potential relaxed."]}, "run_times": {"this_property": ["Our DFT code, r²SCAN single point with Bader charges (12 atoms, 288 k-points, spin-polarised): 42 s on 16 vCPUs (Intel Xeon)."]}}